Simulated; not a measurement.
{"material": "P6₃/mmc Re(10-10) on P-42₁m BaTe₃(100)", "family": "metals on semiconductors and insulators", "design": {"substrate": "BaTe3", "film": "Re", "fit": 1}, "method": "One abrupt interface between two stoichiometric slabs in vacuum, at 0 K, with the film strained to the substrate. Indices are on the axes of each space group's standard setting. Each crystal was relaxed beforehand in r²SCAN+rVV10 in VASP. The learned potential PET-MAD ranked its faces and endings, and with D3 chose the arrangement, and but for magnetic metals and some other magnets set the film's thinning and inner displacements and each slab's far face, which DFT holds as they are. r²SCAN+rVV10 in our DFT code (PAW, 480 eV, dipole correction) relaxed up to 6 Å on each side of the interface, and the same atoms of each slab alone, for up to three pairs of endings. The values are those of the pair with the highest work of separation less the cost of its two cuts, which is the potential's less what the bare slabs gain in DFT. Band edges are those of the unstrained bulk crystals in HSE06, plus any spin–orbit shift from r²SCAN in VASP, lined up by the atoms' potentials in each slab's middle, and followed to the interface along any field there.", "check_against_measurements": {"summary": "The barriers were compared with published measurements on 249 pairs, whatever face was measured and with a pair's two barriers related by its measured gap, and were 0.45 eV off for electrons and 0.53 for holes (root mean square), with the largest misses on wide gaps. Their differences between two substrates under one metal beat predicting none, though for electrons only narrowly without the gaps of over 5 eV, but those between two metals on one substrate didn't: they were 0.44 eV off against 0.38, though 70% of those measured at 0.2 eV or more had the right sign. The works were compared with those of 62 pairs, mostly from liquid drops on ceramics or glass and then raised by 28% (the median by which the solid metals' calculated surface energies exceed their liquids' measured surface tensions), and were 0.76 J/m² too high on average, most of all on nitrides, SiC and diamond, and their differences were worse than predicting none (1.04 against 0.54 J/m²). The dipole is unchecked. Where two metals' barriers were calculated to differ by 0.65 eV or more, the measured difference was typically a third of that, so a ranking of metals is the calculation's, and may not hold in real contacts. The 25 electron barriers that were calculated at 0.6 eV or less, with 1.5 eV or more for holes, were 0.5 eV too low on average. About a fifth of the library was added after this comparison: most of its magnets, ordered alloys and semimetals, every crystal of over 24 atoms, and those with Pr, Nd or a noble gas. Eleven electron barriers with those metals, seven of them Cr's, were then 0.77 eV off, or 0.43 without Cr on BN, which was 2.2 eV too low. Three more were stopped unfinished.", "properties": {"electron barrier": {"bar": "missed, with an error in a change of substrate of 0.63 eV, against a bar of 0.40 and 1.31 for predicting no change", "least_change_taken_as_resolved": "0.65 eV"}, "hole barrier": {"bar": "missed, with an error in a change of substrate of 0.80 eV, against a bar of 0.40 and 1.71 for predicting no change", "least_change_taken_as_resolved": "0.8 eV"}}, "failed": {"a barrier's change between two metals on one substrate": "an error of 0.44 eV, against a bar of 0.40 and 0.38 for predicting no change", "work of separation": "an error in a change of 1.04 J/m², against a bar of 0.45 and 0.54 for predicting no change"}}, "known_limit": "Against measurements of liquid metals on crystals with a gap, this method's works of separation did worse than predicting no change. They are those of ideal, clean faces, and can be many times the measured ones, above all on diamond, SiC and nitrides.", "warnings": ["Nothing tests how far the two crystals would react in time, or whether this interface could be grown. Other faces, endings or oxygen contents can give very different values."], "caution": "Some of these results are doubtful; see the notes after them.", "substrate": {"formula": "BaTe3", "space_group": "P-42_1m", "lattice_lengths_A": [7.971, 7.971, 4.426], "face": "(100)", "cells_in_the_ending": 1, "outer_planes_before_relaxing": "Te, BaTe at 1.6 Å", "on_the_relaxed_bare_face": "each element's outermost atom lies at a depth of 0.0 Å for Te and 2.0 Å for Ba", "hse06_gap_eV": 1.38, "r2scan_rvv10_gap_without_spin_orbit_coupling_eV": 1.07, "spin_orbit_coupling_included": true, "bare_ionisation_energy_eV": 5.68, "bare_electron_affinity_eV": 4.3}, "film": {"formula": "Re", "space_group": "P6_3/mmc", "lattice_lengths_A": [2.751, 2.751, 4.448], "face": "(10-10)", "cells_in_the_ending": 1, "outer_planes_before_relaxing": "Re, Re at 0.8 Å, Re at 2.4 Å", "note": "The lattice lengths are the unstrained crystal's, and the bare levels the strained film's.", "bare_work_function_eV": 4.8}, "fit": "3 cells of Re(10-10) on 1 of BaTe₃(100), with [0001] along [001], in 35.3 Å² and 54 atoms; the film is strained by −0.5% and −3.4% in the plane and +1.4% along its normal", "values": {"electron_barrier_eV": 1.0, "hole_barrier_eV": 0.38, "work_of_separation_J_per_m2": 2.26, "shortest_distance_across_A": 2.65, "interface_dipole_eV": -0.5}, "standard_errors": {}, "definitions": {"electron_barrier_eV": "The substrate's conduction edge less the Fermi level.", "hole_barrier_eV": "The Fermi level less the substrate's valence edge.", "work_of_separation_J_per_m2": "The energy to part the interface into two relaxed slabs, with the film still strained.", "shortest_distance_across_A": "The shortest distance between an atom of the substrate and one of the film.", "interface_dipole_eV": "How far joining raises the film's levels against the substrate's, from where a common vacuum level puts them."}, "search": ["the learned potential PET-MAD, with D3's dispersion, relaxed 32 placings, and has a work of separation of 2.46 J/m² for this one", "BaTe₃ ends, before relaxing and in one cell of its face, in Te, BaTe at 1.6 Å", "Re ends, before relaxing and in one cell of its face, in Re, Re at 0.8 Å, Re at 2.4 Å"], "other_endings": [], "bonding": "shortest distance across 2.65 Å (Re–Te, the film's atom first); contacts within 1.17 times their covalent radii and 0.7 Å of both atoms' shortest: Re–Te 17.0 per nm² at 2.65–2.84 Å", "structure": {"cell_A": [[4.426, 0.0, 0.0], [0.0, 7.971, 0.0], [0.0, 0.0, 50.4]], "symbols": "Te Ba Te Te Te Ba Te Te Te Ba Te Te Te Ba Te Te Te Ba Te Te Te Ba Te Te Re Re Re Re Re Re Re Re Re Re Re Re Re Re Re Re Re Re Re Re Re Re Re Re Re Re Re Re Re Re", "substrate_atoms": 24, "positions_from_the_learned_potential_A": [[2.18, 1.98, 7.53], [0.0, 3.97, 9.53], [3.93, 0.34, 8.97], [2.25, 6.57, 10.59], [2.22, 2.36, 11.66], [0.0, 0.0, 13.21], [0.54, 3.99, 13.21], [2.2, 5.59, 14.81], [2.23, 1.6, 15.59], [0.0, 3.99, 17.19], [3.89, 0.0, 17.19], [2.23, 6.37, 18.79], [2.2, 2.38, 19.58], [0.0, 0.0, 21.18], [0.54, 3.99, 21.18], [2.2, 5.59, 22.78], [2.23, 1.6, 23.56], [0.0, 3.99, 25.16], [3.89, 0.0, 25.16], [2.32, 6.34, 26.83], [2.1, 2.88, 27.66], [4.4, 0.58, 28.68], [4.21, 3.55, 30.68], [2.33, 6.48, 30.67], [3.29, 3.68, 42.87], [1.08, 2.36, 42.19], [3.29, 2.36, 40.59], [1.07, 1.03, 39.76], [3.29, 3.69, 38.15], [1.08, 2.36, 37.35], [3.28, 2.37, 35.75], [1.07, 1.03, 34.98], [3.25, 3.68, 33.32], [1.09, 2.3, 32.61], [3.29, 6.34, 42.87], [1.08, 5.02, 42.19], [3.29, 5.01, 40.59], [1.07, 3.68, 39.76], [3.29, 6.34, 38.15], [1.07, 5.02, 37.32], [3.29, 5.02, 35.71], [1.08, 3.69, 34.9], [3.33, 6.35, 33.31], [1.07, 5.01, 32.5], [3.29, 1.02, 42.87], [1.08, 7.67, 42.19], [3.29, 7.67, 40.59], [1.07, 6.34, 39.76], [3.29, 1.03, 38.15], [1.07, 7.67, 37.34], [3.29, 7.66, 35.74], [1.07, 6.34, 34.9], [3.29, 1.03, 33.4], [1.06, 7.72, 32.62]], "relaxed_positions_A": [[2.18, 1.98, 7.53], [0.0, 3.97, 9.53], [3.93, 0.34, 8.97], [2.25, 6.57, 10.59], [2.22, 2.36, 11.66], [0.0, 0.0, 13.21], [0.54, 3.99, 13.21], [2.2, 5.59, 14.81], [2.23, 1.6, 15.59], [0.0, 3.99, 17.19], [3.89, 0.0, 17.19], [2.23, 6.37, 18.79], [2.2, 2.38, 19.58], [0.0, 0.0, 21.18], [0.54, 3.99, 21.18], [2.2, 5.59, 22.78], [2.23, 1.6, 23.56], [0.0, 3.99, 25.16], [3.89, 0.0, 25.16], [2.29, 6.34, 26.8], [2.09, 2.9, 27.73], [4.4, 0.54, 28.57], [4.19, 3.45, 30.69], [2.43, 6.55, 30.69], [3.3, 3.67, 42.93], [1.09, 2.35, 42.25], [3.3, 2.34, 40.66], [1.09, 1.01, 39.82], [3.3, 3.67, 38.21], [1.09, 2.35, 37.39], [3.3, 2.36, 35.8], [1.09, 1.01, 35.05], [3.29, 3.67, 33.37], [1.16, 2.3, 32.64], [3.3, 6.32, 42.93], [1.09, 5.0, 42.25], [3.3, 5.0, 40.66], [1.09, 3.67, 39.82], [3.3, 6.33, 38.21], [1.09, 5.0, 37.36], [3.3, 5.0, 35.78], [1.09, 3.67, 34.9], [3.32, 6.33, 33.37], [1.1, 4.99, 32.5], [3.3, 1.01, 42.93], [1.09, 7.66, 42.25], [3.3, 7.66, 40.66], [1.09, 6.33, 39.82], [3.3, 1.01, 38.21], [1.09, 7.65, 37.39], [3.31, 7.64, 35.8], [1.09, 6.32, 34.9], [3.31, 1.02, 33.45], [1.04, 7.7, 32.65]], "largest_force_eV_per_A": 0.062}, "notes_on_the_results": {"warnings": ["The joined cell has rearranged, moving an atom of Te in BaTe₃ by 1.8 Å, and another search could end elsewhere.", "The crystals have begun to react or mix, and the values include that. These atoms have lost at least half of their shortest bonds to their own crystal, and are bonded to the other: 1 Te of BaTe₃ (from Te to Re).", "In the joined cell, through much of the slab of BaTe₃, some distances between neighbours have changed by about 0.3 Å beyond any strain, so it may no longer have the structure that is named."]}, "run_times": ["structure search with the learned potential PET-MAD and D3 (54 atoms): 88 s on 16 vCPUs (AMD EPYC).", "r²SCAN+rVV10 potentials and edges of a bulk crystal in our DFT code (8 atoms): 6 s on 16 vCPUs (AMD EPYC).", "HSE06 band edges of a bulk crystal in our DFT code (8 atoms): 32 s on 16 vCPUs (Intel Xeon).", "r²SCAN+rVV10 relaxation of a slab in our DFT code, 3 runs (24 to 54 atoms): 31 to 114 s each on 16 vCPUs (AMD EPYC, Intel Xeon).", "r²SCAN+rVV10 single point of a slab in our DFT code, 3 runs (24 to 54 atoms): 25 to 171 s each on 16 vCPUs (Intel Xeon)."]}